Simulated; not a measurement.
{"series": "W at the Σ3 (112)[1-10] symmetric tilt boundary of fcc metals", "what_changes": "the host", "about": "These values are gathered from the members' own records, and the series may have further members that aren't given here. A pair of members is compared in the methods that have both. The methods disagree on it if two put it in opposite orders, each by more than any stated margin, and it's otherwise too close to tell if one is within that margin. Signs are counted likewise. A percentage is null where the mean size is within the margin. Agreement between methods doesn't show that they're right.", "quantities": [{"quantity": "segregation energy, in eV: the guest's lowest form at the boundary less its lowest in the bulk, so negative where it's bound", "methods_and_checks": ["r²SCAN relaxations, from a learned potential's search, with the other methods as single points on those structures, scaled to their own lattices. They're at 0 K, with one guest in a small periodic cell. In our tests on 14 cases in metals, twice the area moved the lowest segregation energy by 0.04 eV on average (6% of the mean size, and at most 0.20 eV), and the change in the work of separation by 0.05 eV on average (5% of the mean size, and at most 0.39 eV). Harder searches on other potentials found a form over 0.05 eV lower, in the bulk or at the boundary, in none of 40 random cases, and on the faces in 1 of 40. This sort missed its lab check, of segregation energies in metals. Differences between guests' enthalpies in one metal were off by 0.43 eV, or 139% of their measured size. The median of three of our higher-energy boundaries stood for a polycrystal. Ours is the lowest site's energy at 0 K, while a measurement is made hot, and averages over many sites."], "members": [{"member": "Cu", "r²SCAN": -0.21, "PBEsol": -0.22, "RPBE": -0.15}, {"member": "Rh", "r²SCAN": -0.06, "PBEsol": -0.07, "RPBE": -0.06}, {"member": "Ir", "r²SCAN": -0.05, "PBEsol": -0.06, "RPBE": -0.05}], "agreement": {"margin": 0.05, "all methods": {"on_each_member's_sign": {"agree": 2, "disagree": 0, "too_close_to_tell": 1}, "on_each_pair's_order": {"agree": 2, "disagree": 0, "too_close_to_tell": 1}}, "PBEsol against r²SCAN": {"on_each_member's_sign": {"agree": 2, "disagree": 0, "too_close_to_tell": 1}, "on_each_pair's_order": {"agree": 2, "disagree": 0, "too_close_to_tell": 1}, "mean_difference": -0.01, "mean_absolute_difference_as_percent_of_the_mean_size": 9.4, "mean_absolute_difference_in_changes_between_members_as_percent_of_their_mean_size": 0.0}, "RPBE against r²SCAN": {"on_each_member's_sign": {"agree": 2, "disagree": 0, "too_close_to_tell": 1}, "on_each_pair's_order": {"agree": 2, "disagree": 0, "too_close_to_tell": 1}, "mean_difference": 0.02, "mean_absolute_difference_as_percent_of_the_mean_size": 18.8, "mean_absolute_difference_in_changes_between_members_as_percent_of_their_mean_size": 37.5}}}, {"quantity": "change in the ideal work of separation, in eV for each guest, when the boundary is parted into two free faces, with the guest in its lowest form on or just under either face", "methods_and_checks": ["r²SCAN relaxations, from a learned potential's search, with the other methods as single points on those structures, scaled to their own lattices. They're at 0 K, with one guest in a small periodic cell. In our tests on 14 cases in metals, twice the area moved the lowest segregation energy by 0.04 eV on average (6% of the mean size, and at most 0.20 eV), and the change in the work of separation by 0.05 eV on average (5% of the mean size, and at most 0.39 eV). Harder searches on other potentials found a form over 0.05 eV lower, in the bulk or at the boundary, in none of 40 random cases, and on the faces in 1 of 40. This sort passed its lab check, of the sign of a guest's effect on cohesion in metals. Most of those measurements are loose, and the size of the change is unchecked."], "members": [{"member": "Cu", "r²SCAN": 0.13, "PBEsol": 0.14, "RPBE": 0.07}, {"member": "Rh", "r²SCAN": -0.16, "PBEsol": -0.16, "RPBE": -0.16}, {"member": "Ir", "r²SCAN": -0.13, "PBEsol": -0.12, "RPBE": -0.12}], "agreement": {"margin": 0.05, "all methods": {"on_each_member's_sign": {"agree": 3, "disagree": 0}, "on_each_pair's_order": {"agree": 2, "disagree": 0, "too_close_to_tell": 1}}, "PBEsol against r²SCAN": {"on_each_member's_sign": {"agree": 3, "disagree": 0}, "on_each_pair's_order": {"agree": 2, "disagree": 0, "too_close_to_tell": 1}, "mean_difference": 0.00667, "mean_absolute_difference_as_percent_of_the_mean_size": 4.8, "mean_absolute_difference_in_changes_between_members_as_percent_of_their_mean_size": 3.4}, "RPBE against r²SCAN": {"on_each_member's_sign": {"agree": 3, "disagree": 0}, "on_each_pair's_order": {"agree": 2, "disagree": 0, "too_close_to_tell": 1}, "mean_difference": -0.0167, "mean_absolute_difference_as_percent_of_the_mean_size": 16.7, "mean_absolute_difference_in_changes_between_members_as_percent_of_their_mean_size": 24.1}}}]}